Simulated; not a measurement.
{"material": "R-3m Pt₂Te₃(0001) on Pnma GeS(001)", "family": "metals on semiconductors and insulators", "design": {"substrate": "GeS", "film": "Pt2Te3", "fit": 1}, "method": "One abrupt interface between two stoichiometric slabs in vacuum, at 0 K, with the film strained to the substrate. Indices are on the axes of each space group's standard setting. Each crystal was relaxed beforehand in r²SCAN+rVV10 in VASP. The learned potential PET-MAD ranked its faces and endings, and with D3 chose the arrangement, and but for magnetic metals and some other magnets set the film's thinning and inner displacements and each slab's far face, which DFT holds as they are. r²SCAN+rVV10 in our DFT code (PAW, 480 eV, dipole correction) relaxed up to 6 Å on each side of the interface, and the same atoms of each slab alone, for up to three pairs of endings. The values are those of the pair with the highest work of separation less the cost of its two cuts, which is the potential's less what the bare slabs gain in DFT. Band edges are those of the unstrained bulk crystals in HSE06, plus any spin–orbit shift from r²SCAN in VASP, lined up by the atoms' potentials in each slab's middle, and followed to the interface along any field there.", "check_against_measurements": {"summary": "The barriers were compared with published measurements on 249 pairs, whatever face was measured and with a pair's two barriers related by its measured gap, and were 0.45 eV off for electrons and 0.53 for holes (root mean square), with the largest misses on wide gaps. Their differences between two substrates under one metal beat predicting none, though for electrons only narrowly without the gaps of over 5 eV, but those between two metals on one substrate didn't: they were 0.44 eV off against 0.38, though 70% of those measured at 0.2 eV or more had the right sign. The works were compared with those of 62 pairs, mostly from liquid drops on ceramics or glass and then raised by 28% (the median by which the solid metals' calculated surface energies exceed their liquids' measured surface tensions), and were 0.76 J/m² too high on average, most of all on nitrides, SiC and diamond, and their differences were worse than predicting none (1.04 against 0.54 J/m²). The dipole is unchecked. Where two metals' barriers were calculated to differ by 0.65 eV or more, the measured difference was typically a third of that, so a ranking of metals is the calculation's, and may not hold in real contacts. The 25 electron barriers that were calculated at 0.6 eV or less, with 1.5 eV or more for holes, were 0.5 eV too low on average. About a fifth of the library was added after this comparison: most of its magnets, ordered alloys and semimetals, every crystal of over 24 atoms, and those with Pr, Nd or a noble gas. Eleven electron barriers with those metals, seven of them Cr's, were then 0.77 eV off, or 0.43 without Cr on BN, which was 2.2 eV too low. Three more were stopped unfinished.", "properties": {"electron barrier": {"bar": "missed, with an error in a change of substrate of 0.63 eV, against a bar of 0.40 and 1.31 for predicting no change", "least_change_taken_as_resolved": "0.65 eV"}, "hole barrier": {"bar": "missed, with an error in a change of substrate of 0.80 eV, against a bar of 0.40 and 1.71 for predicting no change", "least_change_taken_as_resolved": "0.8 eV"}}, "failed": {"a barrier's change between two metals on one substrate": "an error of 0.44 eV, against a bar of 0.40 and 0.38 for predicting no change", "work of separation": "an error in a change of 1.04 J/m², against a bar of 0.45 and 0.54 for predicting no change"}}, "known_limit": "Against measurements of liquid metals on crystals with a gap, this method's works of separation did worse than predicting no change. They are those of ideal, clean faces, and can be many times the measured ones, above all on diamond, SiC and nitrides.", "warnings": ["Nothing tests how far the two crystals would react in time, or whether this interface could be grown. Other faces, endings or oxygen contents can give very different values."], "substrate": {"formula": "GeS", "space_group": "Pnma", "lattice_lengths_A": [10.519, 3.602, 4.409], "face": "(001)", "cells_in_the_ending": 1, "outer_planes_before_relaxing": "Ge, S₂ at 1.6 Å, Ge at 2.2 Å", "on_the_relaxed_bare_face": "each element's outermost atom lies at a depth of 0.0 Å for Ge and 1.2 Å for S", "hse06_gap_eV": 1.69, "r2scan_rvv10_gap_without_spin_orbit_coupling_eV": 1.3, "spin_orbit_coupling_included": true, "bare_ionisation_energy_eV": 5.1, "bare_electron_affinity_eV": 3.42}, "film": {"formula": "Pt2Te3", "space_group": "R-3m", "lattice_lengths_A": [4.014, 4.014, 51.778], "face": "(0001)", "cells_in_the_ending": 1, "outer_planes_before_relaxing": "Te, Pt at 1.4 Å, Te at 2.7 Å", "on_the_relaxed_bare_face": "each element's outermost atom lies at a depth of 0.0 Å for Te and 1.3 Å for Pt", "note": "The lattice lengths are the unstrained crystal's, and the bare levels the strained film's.", "bare_work_function_eV": 4.75}, "fit": "5 cells of Pt₂Te₃(0001) on 2 of GeS(001), with [10-10] along [010], in 75.8 Å² and 130 atoms; the film is strained by +4.8% and +3.6% in the plane and −5.4% along its normal", "values": {"electron_barrier_eV": 1.21, "hole_barrier_eV": 0.48, "work_of_separation_J_per_m2": 0.29, "shortest_distance_across_A": 3.14, "interface_dipole_eV": 0.12}, "standard_errors": {}, "definitions": {"electron_barrier_eV": "The substrate's conduction edge less the Fermi level.", "hole_barrier_eV": "The Fermi level less the substrate's valence edge.", "work_of_separation_J_per_m2": "The energy to part the interface into two relaxed slabs, with the film still strained.", "shortest_distance_across_A": "The shortest distance between an atom of the substrate and one of the film.", "interface_dipole_eV": "How far joining raises the film's levels against the substrate's, from where a common vacuum level puts them."}, "search": ["the learned potential PET-MAD, with D3's dispersion, relaxed 32 placings, and has a work of separation of 0.27 J/m² for this one", "GeS ends, before relaxing and in one cell of its face, in Ge, S₂ at 1.6 Å, Ge at 2.2 Å", "Pt₂Te₃ ends, before relaxing and in one cell of its face, in Te, Pt at 1.4 Å, Te at 2.7 Å"], "other_endings": [], "bonding": "shortest distance across 3.14 Å (Te–Ge, the film's atom first); contacts within 1.17 times their covalent radii and 0.7 Å of both atoms' shortest: none", "structure": {"cell_A": [[-7.204, 0.0, 0.0], [-3.602, -10.519, 0.0], [0.0, 0.0, 51.84]], "symbols": "Ge S S Ge Ge S S Ge Ge S S Ge Ge S S Ge Ge S S Ge Ge S S Ge Ge S S Ge Ge S S Ge Ge S S Ge Ge S S Ge Ge S S Ge Ge S S Ge Ge S S Ge Ge S S Ge Ge S S Ge Ge S S Ge Ge S S Ge Ge S S Ge Ge S S Ge Ge S S Ge Te Pt Te Te Pt Pt Te Te Pt Te Te Pt Te Te Pt Pt Te Te Pt Te Te Pt Te Te Pt Pt Te Te Pt Te Te Pt Te Te Pt Pt Te Te Pt Te Te Pt Te Te Pt Pt Te Te Pt Te", "substrate_atoms": 80, "positions_from_the_learned_potential_A": [[-4.5, -10.05, 6.52], [-6.3, -9.04, 7.79], [-4.5, -1.59, 7.8], [-6.31, -6.6, 8.28], [-6.3, -1.27, 9.4], [-4.5, -6.89, 9.86], [-6.3, -3.63, 9.98], [-4.5, -9.26, 10.58], [-4.5, -3.94, 11.57], [-6.3, -8.91, 12.17], [-4.5, -1.59, 12.28], [-6.3, -6.56, 12.83], [-6.3, -1.3, 13.88], [-4.5, -6.85, 14.42], [-6.3, -3.66, 14.48], [-4.5, -9.22, 15.03], [-4.5, -3.96, 16.08], [-6.3, -8.92, 16.63], [-4.5, -1.59, 16.69], [-6.3, -6.56, 17.24], [-6.3, -1.3, 18.28], [-4.5, -6.85, 18.83], [-6.3, -3.66, 18.89], [-4.5, -9.22, 19.44], [-4.5, -3.96, 20.49], [-6.3, -8.92, 21.04], [-4.5, -1.59, 21.1], [-6.3, -6.56, 21.65], [-6.3, -1.3, 22.69], [-4.5, -6.86, 23.25], [-6.3, -3.65, 23.34], [-4.5, -9.21, 23.97], [-4.49, -3.99, 24.92], [-6.31, -8.93, 25.56], [-4.49, -1.6, 25.63], [-6.31, -6.55, 26.11], [-6.29, -1.37, 27.22], [-4.5, -6.89, 27.69], [-6.28, -3.79, 27.5], [-4.54, -4.79, 28.89], [-8.1, -10.05, 6.52], [-9.9, -9.04, 7.79], [-0.9, -1.59, 7.8], [-2.7, -6.6, 8.28], [-2.7, -1.27, 9.4], [-8.11, -6.89, 9.86], [-2.7, -3.63, 9.98], [-8.1, -9.26, 10.58], [-8.1, -3.94, 11.57], [-9.9, -8.91, 12.17], [-0.9, -1.59, 12.28], [-2.7, -6.56, 12.83], [-2.7, -1.3, 13.88], [-8.1, -6.85, 14.42], [-2.7, -3.66, 14.48], [-8.1, -9.22, 15.03], [-8.1, -3.96, 16.08], [-9.91, -8.92, 16.63], [-0.9, -1.59, 16.69], [-2.7, -6.56, 17.24], [-2.7, -1.3, 18.28], [-8.1, -6.85, 18.83], [-2.7, -3.66, 18.89], [-8.1, -9.22, 19.44], [-8.1, -3.96, 20.49], [-9.91, -8.92, 21.04], [-0.9, -1.59, 21.1], [-2.7, -6.56, 21.65], [-2.7, -1.3, 22.69], [-8.11, -6.86, 23.24], [-2.7, -3.65, 23.31], [-8.1, -9.22, 23.95], [-8.11, -3.99, 24.92], [-9.89, -8.91, 25.56], [-0.91, -1.61, 25.65], [-2.69, -6.53, 26.12], [-2.71, -1.3, 27.23], [-8.11, -6.83, 27.76], [-2.73, -3.74, 27.7], [-8.07, -4.68, 28.89], [-6.1, -7.69, 45.32], [-4.91, -9.8, 44.02], [-3.72, -7.69, 42.73], [-6.13, -7.69, 40.11], [-4.94, -9.8, 39.01], [-7.35, -9.8, 37.6], [-6.16, -7.7, 36.49], [-5.02, -9.8, 33.88], [-3.8, -7.71, 32.59], [-6.2, -7.68, 31.28], [-9.71, -9.8, 45.32], [-4.91, -1.38, 44.02], [-7.32, -9.8, 42.73], [-9.73, -9.8, 40.11], [-4.94, -1.38, 39.01], [-7.35, -1.38, 37.6], [-9.76, -9.8, 36.49], [-4.98, -1.38, 33.88], [-7.41, -9.81, 32.56], [-9.82, -9.81, 31.27], [-6.1, -3.49, 45.32], [-4.91, -5.59, 44.02], [-3.72, -3.48, 42.73], [-6.13, -3.48, 40.11], [-4.94, -5.59, 39.01], [-7.35, -5.59, 37.6], [-6.16, -3.49, 36.49], [-4.96, -5.61, 33.91], [-3.77, -3.49, 32.62], [-6.18, -3.48, 31.35], [-2.5, -1.38, 45.32], [-1.31, -3.49, 44.02], [-7.32, -1.38, 42.73], [-2.53, -1.38, 40.11], [-1.34, -3.48, 39.01], [-3.75, -3.49, 37.6], [-2.56, -1.38, 36.49], [-1.36, -3.48, 33.91], [-7.4, -1.38, 32.6], [-2.6, -1.41, 31.28], [-2.5, -5.59, 45.32], [-8.51, -7.69, 44.02], [-7.32, -5.59, 42.73], [-2.53, -5.59, 40.11], [-8.54, -7.69, 39.01], [-3.75, -7.69, 37.6], [-2.56, -5.59, 36.49], [-8.58, -7.72, 33.88], [-7.37, -5.61, 32.62], [-2.58, -5.61, 31.34]], "relaxed_positions_A": [[-4.5, -10.05, 6.52], [-6.3, -9.04, 7.79], [-4.5, -1.59, 7.8], [-6.31, -6.6, 8.28], [-6.3, -1.27, 9.4], [-4.5, -6.89, 9.86], [-6.3, -3.63, 9.98], [-4.5, -9.26, 10.58], [-4.5, -3.94, 11.57], [-6.3, -8.91, 12.17], [-4.5, -1.59, 12.28], [-6.3, -6.56, 12.83], [-6.3, -1.3, 13.88], [-4.5, -6.85, 14.42], [-6.3, -3.66, 14.48], [-4.5, -9.22, 15.03], [-4.5, -3.96, 16.08], [-6.3, -8.92, 16.63], [-4.5, -1.59, 16.69], [-6.3, -6.56, 17.24], [-6.3, -1.3, 18.28], [-4.5, -6.85, 18.83], [-6.3, -3.66, 18.89], [-4.5, -9.22, 19.44], [-4.5, -3.96, 20.49], [-6.3, -8.92, 21.04], [-4.5, -1.59, 21.1], [-6.3, -6.56, 21.65], [-6.3, -1.3, 22.69], [-4.5, -6.86, 23.25], [-6.31, -3.65, 23.35], [-4.5, -9.2, 23.96], [-4.5, -3.99, 24.91], [-6.31, -8.91, 25.55], [-4.49, -1.58, 25.58], [-6.31, -6.55, 26.1], [-6.29, -1.39, 27.19], [-4.49, -6.89, 27.69], [-6.28, -3.82, 27.42], [-4.54, -4.78, 28.84], [-8.1, -10.05, 6.52], [-9.9, -9.04, 7.79], [-0.9, -1.59, 7.8], [-2.7, -6.6, 8.28], [-2.7, -1.27, 9.4], [-8.11, -6.89, 9.86], [-2.7, -3.63, 9.98], [-8.1, -9.26, 10.58], [-8.1, -3.94, 11.57], [-9.9, -8.91, 12.17], [-0.9, -1.59, 12.28], [-2.7, -6.56, 12.83], [-2.7, -1.3, 13.88], [-8.1, -6.85, 14.42], [-2.7, -3.66, 14.48], [-8.1, -9.22, 15.03], [-8.1, -3.96, 16.08], [-9.91, -8.92, 16.63], [-0.9, -1.59, 16.69], [-2.7, -6.56, 17.24], [-2.7, -1.3, 18.28], [-8.1, -6.85, 18.83], [-2.7, -3.66, 18.89], [-8.1, -9.22, 19.44], [-8.1, -3.96, 20.49], [-9.91, -8.92, 21.04], [-0.9, -1.59, 21.1], [-2.7, -6.56, 21.65], [-2.7, -1.3, 22.69], [-8.1, -6.86, 23.24], [-2.7, -3.65, 23.32], [-8.11, -9.21, 23.94], [-8.11, -4.0, 24.91], [-9.9, -8.9, 25.55], [-0.9, -1.6, 25.61], [-2.69, -6.53, 26.1], [-2.71, -1.3, 27.18], [-8.11, -6.84, 27.74], [-2.73, -3.77, 27.63], [-8.08, -4.69, 28.84], [-6.12, -7.71, 45.29], [-4.92, -9.81, 43.99], [-3.73, -7.71, 42.7], [-6.14, -7.71, 40.09], [-4.95, -9.81, 38.98], [-7.36, -9.81, 37.57], [-6.17, -7.71, 36.46], [-5.01, -9.79, 33.88], [-3.8, -7.71, 32.57], [-6.2, -7.69, 31.27], [-9.72, -9.81, 45.29], [-4.92, -1.4, 43.99], [-7.33, -9.81, 42.7], [-9.75, -9.81, 40.09], [-4.95, -1.39, 38.98], [-7.36, -1.4, 37.57], [-9.77, -9.81, 36.46], [-4.99, -1.38, 33.88], [-7.39, -9.79, 32.57], [-9.81, -9.8, 31.27], [-6.12, -3.5, 45.29], [-4.92, -5.6, 43.99], [-3.73, -3.5, 42.7], [-6.14, -3.5, 40.09], [-4.95, -5.6, 38.98], [-7.36, -5.6, 37.57], [-6.17, -3.5, 36.46], [-4.96, -5.6, 33.89], [-3.77, -3.48, 32.59], [-6.18, -3.46, 31.33], [-2.52, -1.4, 45.29], [-1.32, -3.5, 43.99], [-7.33, -1.4, 42.7], [-2.54, -1.39, 40.09], [-1.35, -3.5, 38.98], [-3.76, -3.5, 37.57], [-2.57, -1.4, 36.46], [-1.36, -3.48, 33.9], [-7.39, -1.37, 32.6], [-2.59, -1.38, 31.28], [-2.52, -5.6, 45.29], [-8.53, -7.71, 43.99], [-7.33, -5.6, 42.7], [-2.54, -5.6, 40.09], [-8.56, -7.71, 38.98], [-3.76, -7.71, 37.57], [-2.57, -5.61, 36.46], [-8.59, -7.71, 33.87], [-7.37, -5.6, 32.59], [-2.58, -5.6, 31.32]], "largest_force_eV_per_A": 0.049}, "run_times": ["structure search with the learned potential PET-MAD and D3 (130 atoms): 181 s on 16 vCPUs (AMD EPYC).", "r²SCAN+rVV10 potentials and edges of a bulk crystal in our DFT code (8 atoms): 6 s on 16 vCPUs (Intel Xeon).", "HSE06 band edges of a bulk crystal in our DFT code (8 atoms): 6 s on 16 vCPUs (AMD EPYC).", "r²SCAN+rVV10 relaxation of a slab in our DFT code, 3 runs (50 to 130 atoms): 96 to 413 s each on 16 vCPUs (Intel Xeon).", "r²SCAN+rVV10 single point of a slab in our DFT code (130 atoms): 436 s on 60 vCPUs (Intel Xeon).", "r²SCAN+rVV10 single point of a slab in our DFT code, 2 runs (50 to 80 atoms): 175 to 190 s each on 16 vCPUs (Intel Xeon)."]}